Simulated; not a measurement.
{"property": "local vibrational modes of a defect", "host": "silicon", "formula": "Si", "defect": "C on a site of Si paired with S on a site of Si", "symbol": "C_Si–S_Si", "charge": "0", "space_group_of_the_host": "Fd-3m", "series": ["Local modes of C on a site of Si paired with another defect, in silicon", "Local modes of C_Si–S_Si in silicon, by charge", "Local modes of C_Si–S_Si(0) across hosts"], "method": "Every value is calculated by DFT, and not measured, in the plane-wave PAW program VASP 6.6.1, and is in the meta-GGA r²SCAN unless it's under another method's name. The cell has 216 sites, on the lattice of r²SCAN in our DFT code, with one mean-value k-point, a cutoff of 500 eV and the PAW files C_GW_new, S_GW and Si. Each run began with a rough one in PBEsol. The form and spin that it starts from were the lowest at this charge in HSE06, in a search of many sites, shapes and spins in our DFT code, on an earlier build, in which this charge is stable for some Fermi levels. That leaves out states whose carrier spreads into the host's bands. Such a search misses a lower form in about 4% of cases. r²SCAN relaxed that start, and moved each light atom (C#1 and S#2) by ±0.02 Å along three axes. The other force constants began as the perfect supercell's in r²SCAN, with guessed springs for new bonds. Those that a local mode needs were then calculated, by further moves along it, until at least 95% of it lay along calculated moves. That analysis is by our own code. To compare methods, r²SCAN, the screened hybrid HSE06 and the GGAs PBEsol and RPBE were each set to relax the defect in a cell of 64 sites with one k-point, and to move it there along the highest of those modes, up to three (only the highest of a degenerate set), allowing for a small change in their shape. All keep that one lattice. Each method's own would change its values. There is no dispersion term, spin–orbit coupling, temperature or zero-point expansion of the lattice.", "lab_check": "For modes of heavier atoms, r²SCAN passed a check against 45 measured lines in semiconductors, with none in an oxide. It found no mode for one. Its harmonic values of the rest were 2.0% off on average and 9% at worst, and its changes between defects in one host were 8% off, with the right sign in 269 of the 270 that were over 3%. HSE06 was about 2% off, and PBEsol and RPBE 3 to 4% too low. Over both H and heavier atoms, 45 isotope shifts were 4.6% off. Most of the measured lines were read in abstracts, reviews and tables, and no mode in a gap of the host's bands was among them.", "known_error": "In four defects in silicon, a 2×2×2 k-mesh changed the local modes in this cell by at most 1.3%. But it changed the two of H beside Pt by 6% and 25%, and H beside Ag didn't converge on it, so a defect with a deep level and a soft bond can be much further off. Harder PAW files at 950 eV changed 115 defects' modes by 0.5% on average and 7% at most. Moving every atom changed three defects' by at most 0.2%. A mode near a band's edge can count as local in one cell and not in another, and one can be missed if it's weakly localised, above all in a gap, or if it lies mostly on a displaced neighbour. Under 1,000 cm⁻¹ HSE06's values, which come from its forces, are now and then rough. ", "definitions": "A local mode here lies outside the perfect crystal's phonon bands (over 1% above their top, or in a gap and 2.5% clear of them), and has at least 30% of its kinetic energy on the light atoms and their neighbours. The defect's other atoms may have modes of their own, which are given apart, and only where they were calculated and lie over 2% above the bands. The point group is that of the atoms within about 3 Å of the defect, to 0.05 Å. Modes that it makes degenerate are given as one, at their mean, since the cell's shape and its k-points can split them, and can lower the point group too. Wavenumbers are harmonic unless they're called anharmonic, and are for each element's commonest isotope. Whether a mode shows in infrared absorption or Raman scattering isn't calculated. A light atom's force constants and own wavenumbers are with every other atom held, along its three principal axes, and aren't lines of a spectrum. Its quartiles are those of the wavenumbers among which its kinetic energy along that axis is shared once all atoms move. Inside the host's bands these are rough, since they rest mostly on the perfect crystal's force constants, and are no sharp lines. A small v is a vacancy.", "structure_in_r²SCAN": {"shape": "One C lies 0.63 Å from a 4-fold site of Si, with 3 Si at 1.86 to 1.87 Å. One S lies on a 4-fold site of Si, with 3 Si at 2.30 to 2.31 Å. Those two atoms are 3.22 Å apart.", "point_group": "C3v", "atoms_Å": {"C#1": "0.000 0.000 0.000", "S#2": "1.851 -1.865 -1.853", "Si#3": "1.389 0.872 0.879", "Si#4": "-0.880 0.870 -1.390", "Si#5": "-0.879 -1.396 0.876", "Si#6": "3.135 -3.147 -0.434", "Si#7": "0.432 -3.148 -3.137", "Si#8": "3.133 -0.439 -3.134"}, "largest_force_left_eV/Å": 0.008}, "electrons_in_r²SCAN": {"net_spin_μB": 0, "least_gap_within_one_spin_at_the_k_point_eV": 0.71, "energies_of_other_net_spins_above_it_unrelaxed_with_64_sites_and_one_k_point_eV": {"2 μB": 0.7}}, "top_of_the_host's_phonon_bands_in_r²SCAN": "519 cm⁻¹, from the force constants of a perfect cell of 216 sites.", "local_modes": [{"r²SCAN_wavenumber_cm⁻¹": 789, "degeneracy": 2, "split_in_this_cell_into_cm⁻¹": [795, 782], "lies": "52% above the host's phonon bands", "shares_of_its_kinetic_energy": {"C#1": 0.81, "Si#3": 0.07, "Si#4": 0.07, "Si#5": 0.06}, "isotopes_in_r²SCAN": [{"change": "¹³C in place of ¹²C at C#1", "wavenumber_cm⁻¹": 764, "shift_cm⁻¹": -24.9}], "by_method_with_64_sites_and_one_k_point_cm⁻¹": {"r²SCAN": 796, "HSE06": 812, "PBEsol": 792, "RPBE": 788}, "methods'_range_as_%_of_their_mean": 3.0}], "light_atoms_in_r²SCAN": [{"atom": "C#1", "neighbours_Å": {"Si#4": 1.861, "Si#3": 1.861, "Si#5": 1.868}, "principal_axes": [{"axis": "0.71 0.01 0.70", "force_constant_eV/Å²": 23.1, "own_wavenumber_cm⁻¹": 724, "quartiles_cm⁻¹": [790, 790, 790]}, {"axis": "-0.40 -0.82 0.41", "force_constant_eV/Å²": 22.4, "own_wavenumber_cm⁻¹": 712, "quartiles_cm⁻¹": [780, 780, 780]}, {"axis": "-0.58 0.57 0.58", "force_constant_eV/Å²": 5.02, "own_wavenumber_cm⁻¹": 337, "quartiles_cm⁻¹": [280, 320, 400]}]}, {"atom": "S#2", "neighbours_Å": {"Si#6": 2.304, "Si#7": 2.304, "Si#8": 2.305}, "principal_axes": [{"axis": "0.68 -0.05 0.73", "force_constant_eV/Å²": 9.7, "own_wavenumber_cm⁻¹": 287, "quartiles_cm⁻¹": [190, 290, 340]}, {"axis": "-0.45 -0.82 0.36", "force_constant_eV/Å²": 9.61, "own_wavenumber_cm⁻¹": 286, "quartiles_cm⁻¹": [190, 290, 340]}, {"axis": "-0.58 0.57 0.58", "force_constant_eV/Å²": 4.94, "own_wavenumber_cm⁻¹": 205, "quartiles_cm⁻¹": [140, 170, 230]}]}], "bonds_by_method_with_64_sites_and_one_k_point_Å": {"mean from C#1 to Si#4, Si#3 and Si#5": {"r²SCAN": 1.872, "HSE06": 1.867, "PBEsol": 1.875, "RPBE": 1.88}, "mean from S#2 to Si#6, Si#7 and Si#8": {"r²SCAN": 2.315, "HSE06": 2.305, "PBEsol": 2.32, "RPBE": 2.323}}, "host_crystal": {"primitive_cell_Å": ["0.0000 2.7221 -2.7221", "-2.7221 -2.7221 0.0000", "0.0000 2.7221 2.7221"], "supercell_matrices": {"216 sites": [[-3, -6, -3], [-3, 0, 3], [-3, 0, -3]], "64 sites": [[-2, -4, -2], [-2, 0, 2], [-2, 0, -2]]}}, "run_times": ["r²SCAN relaxation, force constants and local modes, in VASP, in the main cell (216 atoms): 2,116 s on 32 vCPUs (Intel Xeon).", "r²SCAN relaxation and displacements, in VASP, in the small cell (64 atoms): 258 s on 16 vCPUs (AMD EPYC).", "HSE06 relaxation and displacements, in VASP, in the small cell (64 atoms): 373 s on 16 vCPUs (Intel Xeon).", "PBEsol relaxation and displacements, in VASP, in the small cell (64 atoms): 77 s on 16 vCPUs (AMD EPYC).", "RPBE relaxation and displacements, in VASP, in the small cell (64 atoms): 70 s on 16 vCPUs (Intel Xeon).", "r²SCAN single point at another spin, in VASP, in the small cell (64 atoms): 55 s on 16 vCPUs (Intel Xeon)."]}